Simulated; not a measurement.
{"formula": "Ba4SrTe5", "space_group": "R-3m", "property": "lattice thermal conductivity", "of": {"temperature_K": 600}, "method": {"name": "the phonons' Boltzmann equation with three-phonon, four-phonon and isotope scattering, and wave-like tunnelling between branches, on forces from r²SCAN+rVV10", "program": "The DFT code, phono3py 4.13 and FourPhonon 1.3, with our own scripts for the force constants", "known_error": "In our test of r²SCAN near 300 K on 44 crystals that are bonded in three dimensions, it lay typically 13% above single crystals' measured values and 50% above polycrystals', and one in ten was off by a factor of 2."}, "notes": ["Ba and Sr are ordered here on sites with like surroundings, over which a real sample may mix them at random. The conductivity is the ordered model's. Scattering by disorder is left out, so the disordered alloy's may be several times lower, above all where it mixes unlike masses.", "The conductivity is a mean over directions, for the perfect lattice as it is at 0 K, whether or not that survives to this temperature.", "The force constants were fitted to the forces in 96 randomly displaced supercells, with Born charges found by perturbation theory with r²SCAN.", "The strongest bonds set the cubic forces' share, which says little of a loosely held atom.", "The carriers' medians are weighted by the heat that each mode carries, and that of the free path needn't be the product of the other two. These medians follow whichever modes still carry the heat, so more scattering can raise them.", "Branches are counted from the lowest at each wavevector.", "The phonons' mesh has 867 wavevectors, and a listed mode's share of the heat is that of all its equivalent wavevectors together. The modes nearest Γ also stand for the longer waves that the mesh misses, so their shares, and those of the lowest frequencies, depend on the mesh. The four-phonon rates are sampled at random, so the lifetime and share of a mode that is scattered mostly that way can be far off.", "Tunnelling between branches is in the conductivity, and is left out of the shares of the heat and of the medians.", "An element's sites are numbered in the order in which the structure lists them.", "Wavevectors q are in the reciprocal axes of the conventional cell.", "The values leave out spin–orbit coupling.", "The remaining notes are on the crystal's structure and ground state.", "The gap in r²SCAN+rVV10 is typically 20 to 30% too narrow, by our tests.", "With spin–orbit coupling a gap in r²SCAN+rVV10 is usually too narrow, so it needn't be nearer the real one than the gap without."], "caution": "The crystal's structure or ground state is in some doubt; see the notes after the results.", "values": {"conductivity_W_per_m_K": 2.8, "conductivity_by_axis_W_per_m_K": {"a": 2.8, "b": 2.8, "c": 2.7}, "isotopically_pure_conductivity_W_per_m_K": 2.8, "conductivity_in_100_nm_grains_W_per_m_K": 2.3, "conductivity_by_axis_within_one_100_nm_grain_W_per_m_K": {"a": 2.3, "b": 2.3, "c": 2.2}, "frequency_below_which_heat_is_carried_in_100_nm_grains_cm-1": {"50%": 53, "90%": 87}, "percent_of_heat_by_the_lowest_three_branches_in_100_nm_grains": 33, "lattice_thermal_diffusivity_mm2_per_s": 2.8, "isochoric_heat_capacity_MJ_per_m3_K": 0.98, "heat_carriers": {"median_free_path_nm": 13, "median_speed_km_per_s": 1.6, "median_lifetime_ps": 7.2, "percent_of_heat_capacity_that_carries_half_the_heat": 7.6}, "frequency_below_which_heat_is_carried_cm-1": {"50%": 49, "90%": 85}, "percent_of_heat_by_frequency_cm-1": {"0 to 20": 12, "20 to 30": 11, "30 to 40": 12, "40 to 50": 16, "50 to 60": 15, "60 to 70": 11, "70 to 80": 8, "80 to 90": 8, "90 to 100": 4, "over 100": 3}, "percent_of_heat_by_branch": {"1": 16, "2": 11, "3": 12, "4": 8, "5": 7, "6": 7, "7 to 30": 39}, "modes_that_carry_the_most_heat": [{"branch": 3, "at": "q = (0, 0, 1)", "equivalent_wavevectors": 2, "frequency_cm-1": 17, "speed_km_per_s": 3.1, "lifetime_ps": 71, "percent_of_heat": 1.5}, {"branch": 1, "at": "q = (0, 1/17, 1)", "equivalent_wavevectors": 6, "frequency_cm-1": 11, "speed_km_per_s": 1.6, "lifetime_ps": 120, "percent_of_heat": 1.4}, {"branch": 1, "at": "q = (1/17, 1/17, 0)", "equivalent_wavevectors": 6, "frequency_cm-1": 12, "speed_km_per_s": 1.5, "lifetime_ps": 170, "percent_of_heat": 1.4}, {"branch": 3, "at": "q = (1/17, 0, 0)", "equivalent_wavevectors": 6, "frequency_cm-1": 16, "speed_km_per_s": 3.7, "lifetime_ps": 18, "percent_of_heat": 1.0}, {"branch": 2, "at": "q = (1/17, 0, 1)", "equivalent_wavevectors": 6, "frequency_cm-1": 12, "speed_km_per_s": 2.0, "lifetime_ps": 51, "percent_of_heat": 0.9}, {"branch": 3, "at": "q = (1/17, 1/17, 1)", "equivalent_wavevectors": 12, "frequency_cm-1": 21, "speed_km_per_s": 1.5, "lifetime_ps": 61, "percent_of_heat": 0.8}, {"branch": 2, "at": "q = (1/17, 0, 0)", "equivalent_wavevectors": 6, "frequency_cm-1": 10, "speed_km_per_s": 2.5, "lifetime_ps": 26, "percent_of_heat": 0.7}, {"branch": 2, "at": "q = (1/17, 1/17, 1)", "equivalent_wavevectors": 12, "frequency_cm-1": 19, "speed_km_per_s": 2.5, "lifetime_ps": 15, "percent_of_heat": 0.7}], "heat_capacity_weighted_anharmonic_linewidth_percent_of_frequency": 2.4, "that_linewidth_without_four_phonon_scattering_percent": 1.1, "cubic_forces_at_classical_thermal_displacements_percent_of_harmonic": 30, "four_phonon_percent_of_heat_carrying_phonons_scattering": 25, "tunnelling_percent_of_conductivity": 10}, "structure": {"cell": {"a": 4.91, "c": 60.21}, "sites": [["Ba", "6c", 0, 0, 0.2007], ["Ba", "6c", 0, 0, 0.398], ["Sr", "3a", 0, 0, 0], ["Te", "3b", 0, 0, 0.5], ["Te", "6c", 0, 0, 0.0987], ["Te", "6c", 0, 0, 0.3026]], "relaxed_in": "r²SCAN+rVV10", "starting_structure": "a guess, made by putting other elements into another crystal's structure, and relaxing or resizing it with learned potentials"}, "ground_state": {"method": "r²SCAN+rVV10", "program": "dft", "energy_above_hull_meV_per_atom": 5, "magnetic_order": "none"}, "notes_on_the_results": {"notes": ["The conductivity would be 51% higher without four-phonon scattering, and 3% lower in the relaxation-time approximation. The rise without four-phonon scattering is more than those collisions' share suggests, partly since it rests on modes with little other scattering, which are sampled coarsely.", "Our own correction for the longest sound waves, which phono3py's mesh samples poorly, gives 4% of the conductivity.", "The grains' walls are taken to scatter every phonon. The conductivity in grains includes 0.28 W/(m K) of tunnelling, which was calculated again with the walls' scattering added to the modes' widths. The values by axis within one grain include tunnelling.", "Tunnelling isn't calculated again for the mean values without four-phonon scattering and with one isotope of each element, but is held at 0.28 W/(m K).", "By the fitted force constants, the lowest optical mode at Γ is 37 cm⁻¹, moving the atoms mostly perpendicular to c, with 55% of its kinetic energy on Ba (40% on Ba2 and 15% on Ba1) and 45% on Te (33% on Te2 and 12% on Te3); and the lowest mode of the waves that double the cell, at q = (0, 0, 3/2), is 19 cm⁻¹, moving the atoms mostly perpendicular to c, with 53% of its kinetic energy on Ba (38% on Ba1 and 15% on Ba2) and 47% on Te (25% on Te2 and 19% on Te1). Under 40 cm⁻¹ the fit can be off by tens of cm⁻¹, and can hide a weak instability. A mode can be low because its atoms are heavy, so these shares needn't show which atom is held most loosely.", "A separate calculation of its harmonic spectrum, by frozen waves, found no imaginary mode at its own wavevectors.", "The remaining notes are on the crystal's structure and ground state.", "Learned potentials relaxed some other structures of this formula and put them higher, and DFT didn't calculate them, so one may still be lower."]}, "run_times": {"this_property": ["Drawing of randomly displaced supercells: 1 s on 4 vCPUs (AMD EPYC).", "r²SCAN+rVV10 single point, 90 runs: from 9 s (40 atoms, 4 k-points) to 46 s (50 atoms, 12 k-points) on 16 vCPUs (AMD EPYC), summing to 23 min.", "r²SCAN+rVV10 single point, 10 runs (30 atoms, 4 k-points): 20 to 26 s each on 4 vCPUs (AMD EPYC), summing to 4.0 min.", "r²SCAN DFPT permittivity and Born charges with their ground state (10 atoms, 49 k-points, further k-points of its own for the field's response): 35 s on 16 vCPUs (AMD EPYC).", "phono3py and FourPhonon, phonon Boltzmann transport with three-phonon scattering and randomly sampled four-phonon processes, after a fit of force constants to given forces (10 atoms, 867 three-phonon q-points): 3.4 min on 16 vCPUs (AMD EPYC).", "Together these used 7.6 vCPU-hours."]}}